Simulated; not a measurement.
{"formula": "FrIrO3", "space_group": "P6_3/mmc", "property": "orbital make-up of the electronic states", "method": {"name": "r²SCAN, with Löwdin's projections of the states", "program": "our DFT code", "known_error": "In our tests on 61 crystals, our DFT code and VASP agreed within 0.05 eV on a centre and 1 point on a share nine times in ten, but another choice of orbitals often changes a share by 10 to 60% of itself, and typically moves a centre by 0.1 eV, or by 0.3 for an early metal's d and 0.7 for a metal's p."}, "notes": ["Our DFT code projects the states on free atoms' orbitals, made orthogonal by Löwdin's method, and our own script averages over energy, so counts and shares are approximate.", "A shell's centre is the mean energy of the middle 80% of its filled states, over all its element's atoms, and its marks are the means around their 10% and 90% points. Its count includes its share of the bonds, so a formally empty shell has one too.", "What a shell has below the lowest energy that is counted, as in the 2s bands of N, O and F, is left out, so its count can be short.", "Energies are from the Fermi level, and states are counted down to −12 eV. A shell may have gaps between its marks, so its centre is a mean and needn't be a level. Weight in a distant band can pull a mark far out, and the centre too.", "Densities of states are of both spins, and are converged to about 5%, except beside narrow peaks and in dips. Those at the Fermi level are averaged over about 0.1 eV, so beside a steep edge they take in its tail.", "The empty d shell of Fr isn't projected on, though those of Ca, Sr and Ba are. So the other atoms' figures take in part of that weight, and can read up to about a fifth higher than they would beside one of those three.", "The rest of the states lies in shells that aren't named, such as most elements' outer s, or in no orbital, as between the atoms. Most metals' empty p shells aren't projected on, so their neighbours' counts and shares take in part of that weight.", "These states are calculated without spin–orbit coupling, which would split Ir 5d.", "The remaining notes are on the crystal's structure and ground state.", "Nearly all the compounds of Fr from which the hull is built are copies of like elements' compounds, so a missing competing phase is likelier than usual."], "values": {"filled_shells": {"Ir 5d": {"electrons_per_atom": 6.4, "centre_eV": -4.64, "lower_mark_eV": -7.7, "upper_mark_eV": -0.7}, "O 2p": {"electrons_per_atom": 4.8, "centre_eV": -3.9, "lower_mark_eV": -7.0, "upper_mark_eV": -1.5}}, "states_at_the_fermi_level_per_eV_per_atom": 0.47, "mean_states_per_eV_per_atom_in_ranges_from_the_fermi_level": {"−1.5 to 0 eV": 0.35, "−0.3 to 0 eV": 0.46, "0 to 0.3 eV": 0.61, "0 to 1.5 eV": 0.27}, "shares_at_the_fermi_level_percent": {"Ir 5d": 49, "O 2p": 48, "the rest": 3}, "states_at_the_fermi_level_per_eV_per_atom_of_its_element": {"Ir 5d": 1.13, "O 2p": 0.38}}, "structure": {"cell": {"a": 6.533, "c": 5.125}, "sites": [["Fr", "2c", "1/3", "2/3", 0.25], ["Ir", "2a", 0, 0, 0], ["O", "6h", 0.8673, 0.7346, 0.25]], "relaxed_in": "r²SCAN", "starting_structure": "a guess, made by putting other elements into another crystal's structure, with its cell estimated from like compounds, by learned potentials and a fit to DFT's volumes"}, "ground_state": {"method": "r²SCAN", "program": "our DFT code", "energy_above_hull_meV_per_atom": 0, "magnetic_order": "none"}, "notes_on_the_results": {"notes": ["Within 1.5 eV of the Fermi level the density of states, per eV and atom and averaged over about 0.1 eV, is highest (0.79) at +0.30 eV. It stays above half of that from −0.38 to +0.47 eV. Within 1.5 eV of the Fermi level it is lowest (0.000) at the upper end of that range."]}, "run_times": {"this_property": ["Our DFT code, r²SCAN single point with density of states (10 atoms, 7×7×7 k-mesh, 1,872-point k-mesh for the density of states): 20 s on 16 vCPUs (Intel Xeon)."]}}